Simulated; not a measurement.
{"material": "Pm-3n V₃Sb(110) on P2₁/c La₂SiO₅(100)", "family": "metals on semiconductors and insulators", "design": {"substrate": "La2SiO5", "film": "V3Sb", "fit": 1}, "method": "One abrupt interface between two stoichiometric slabs in vacuum, at 0 K, with the film strained to the substrate. Indices are on the axes of each space group's standard setting. Each crystal was relaxed beforehand in r²SCAN+rVV10 in VASP. The learned potential PET-MAD ranked its faces and endings, and with D3 chose the arrangement, and but for magnetic metals and some other magnets set the film's thinning and inner displacements and each slab's far face, which DFT holds as they are. r²SCAN+rVV10 in our DFT code (PAW, 480 eV, dipole correction) relaxed up to 6 Å on each side of the interface, and the same atoms of each slab alone, for up to three pairs of endings. The values are those of the pair with the highest work of separation less the cost of its two cuts, which is the potential's less what the bare slabs gain in DFT. Band edges are those of the unstrained bulk crystals in HSE06, plus any spin–orbit shift from r²SCAN in VASP, lined up by the atoms' potentials in each slab's middle, and followed to the interface along any field there.", "check_against_measurements": {"summary": "The barriers were compared with published measurements on 249 pairs, whatever face was measured and with a pair's two barriers related by its measured gap, and were 0.45 eV off for electrons and 0.53 for holes (root mean square), with the largest misses on wide gaps. Their differences between two substrates under one metal beat predicting none, though for electrons only narrowly without the gaps of over 5 eV, but those between two metals on one substrate didn't: they were 0.44 eV off against 0.38, though 70% of those measured at 0.2 eV or more had the right sign. The works were compared with those of 62 pairs, mostly from liquid drops on ceramics or glass and then raised by 28% (the median by which the solid metals' calculated surface energies exceed their liquids' measured surface tensions), and were 0.76 J/m² too high on average, most of all on nitrides, SiC and diamond, and their differences were worse than predicting none (1.04 against 0.54 J/m²). The dipole is unchecked. Where two metals' barriers were calculated to differ by 0.65 eV or more, the measured difference was typically a third of that, so a ranking of metals is the calculation's, and may not hold in real contacts. The 25 electron barriers that were calculated at 0.6 eV or less, with 1.5 eV or more for holes, were 0.5 eV too low on average. About a fifth of the library was added after this comparison: most of its magnets, ordered alloys and semimetals, every crystal of over 24 atoms, and those with Pr, Nd or a noble gas. Eleven electron barriers with those metals, seven of them Cr's, were then 0.77 eV off, or 0.43 without Cr on BN, which was 2.2 eV too low. Three more were stopped unfinished.", "properties": {"electron barrier": {"bar": "missed, with an error in a change of substrate of 0.63 eV, against a bar of 0.40 and 1.31 for predicting no change", "least_change_taken_as_resolved": "0.65 eV"}, "hole barrier": {"bar": "missed, with an error in a change of substrate of 0.80 eV, against a bar of 0.40 and 1.71 for predicting no change", "least_change_taken_as_resolved": "0.8 eV"}}, "failed": {"a barrier's change between two metals on one substrate": "an error of 0.44 eV, against a bar of 0.40 and 0.38 for predicting no change", "work of separation": "an error in a change of 1.04 J/m², against a bar of 0.45 and 0.54 for predicting no change"}}, "known_limit": "Against measurements of liquid metals on crystals with a gap, this method's works of separation did worse than predicting no change. They are those of ideal, clean faces, and can be many times the measured ones, above all on diamond, SiC and nitrides.", "warnings": ["Only those faces of La₂SiO₅ that have small cells were tried, so it may have one of lower energy.", "Nothing tests how far the two crystals would react in time, or whether this interface could be grown. Other faces, endings or oxygen contents can give very different values."], "substrate": {"formula": "La2SiO5", "space_group": "P2_1/c", "lattice_lengths_A": [9.279, 7.502, 7.012], "face": "(100)", "cells_in_the_ending": 1, "outer_planes_before_relaxing": "La₂O₂, O₂ at 0.4 Å, Si₂O₂ at 1.0 Å, O₄ at 2.6 Å", "on_the_relaxed_bare_face": "each element's outermost atom lies at a depth of 0.0 Å for O, 0.1 Å for La and 0.6 Å for Si", "hse06_gap_eV": 6.24, "r2scan_rvv10_gap_without_spin_orbit_coupling_eV": 5.07, "spin_orbit_coupling_included": true, "bare_ionisation_energy_eV": 6.04, "bare_electron_affinity_eV": -0.2}, "film": {"formula": "V3Sb", "space_group": "Pm-3n", "lattice_lengths_A": [4.899, 4.899, 4.899], "face": "(110)", "cells_in_the_ending": 1, "outer_planes_before_relaxing": "V₂, V₂ at 0.9 Å, V₂ at 1.7 Å, Sb₂ at 2.6 Å", "on_the_relaxed_bare_face": "each element's outermost atom lies at a depth of 0.0 Å for V and 2.5 Å for Sb", "note": "The lattice lengths are the unstrained crystal's, and the bare levels the strained film's.", "bare_work_function_eV": 3.86}, "fit": "3 cells of V₃Sb(110) on 2 of La₂SiO₅(100), with [1-10] along [001], in 105.2 Å² and 288 atoms; the film is strained by +2.1% and +1.2% in the plane and −0.9% along its normal", "values": {"electron_barrier_eV": 1.43, "hole_barrier_eV": 4.81, "work_of_separation_J_per_m2": 1.86, "shortest_distance_across_A": 1.96, "interface_dipole_eV": 2.63}, "standard_errors": {}, "definitions": {"electron_barrier_eV": "The substrate's conduction edge less the Fermi level.", "hole_barrier_eV": "The Fermi level less the substrate's valence edge.", "work_of_separation_J_per_m2": "The energy to part the interface into two relaxed slabs, with the film still strained.", "shortest_distance_across_A": "The shortest distance between an atom of the substrate and one of the film.", "interface_dipole_eV": "How far joining raises the film's levels against the substrate's, from where a common vacuum level puts them."}, "search": ["the learned potential PET-MAD, with D3's dispersion, relaxed 32 placings of 3 pairs of endings, and has a work of separation of 2.18 J/m² for this one", "La₂SiO₅ ends, before relaxing and in one cell of its face, in La₂O₂, O₂ at 0.4 Å, Si₂O₂ at 1.0 Å, O₄ at 2.6 Å", "V₃Sb ends, before relaxing and in one cell of its face, in V₂, V₂ at 0.9 Å, V₂ at 1.7 Å, Sb₂ at 2.6 Å"], "other_endings": ["in the same DFT with V₃Sb ending in Sb, V₂ at 0.9 Å, V₂ at 1.7 Å, V₂ at 2.6 Å (the cut goes through a plane of Sb₂, and leaves it partly filled, with Sb), which ranks 1.06 J/m² behind: electron barrier 2.34 eV, hole barrier 3.90 eV, dipole +2.32 eV and work of separation 0.83 J/m², with a bare work function of 4.46 eV for V₃Sb and V–O nearest across (its joined cell's furthest atom, of O, moved 1.80 Å; less sure, for a rearranged joined cell)"], "bonding": "shortest distance across 1.96 Å (V–O, the film's atom first); contacts within 1.17 times their covalent radii and 0.7 Å of both atoms' shortest: V–O 12.4 per nm² at 1.96–2.30 Å, V–Si 1.0 per nm² at 2.74 Å, V–La 3.8 per nm² at 2.88–3.40 Å", "structure": {"cell_A": [[7.012, 0.0, 0.0], [0.0, 15.003, 0.0], [0.0, 0.0, 51.84]], "symbols": "O O La La O O Si Si O O O O O O La La La La O O O O O O Si Si O O La La O O O O La La O O Si Si O O O O O O La La La La O O O O O O Si Si O O La La O O O O La La O O Si Si O O O O O O La La La La O O O O O O Si Si O O La La O O O O La La O O Si Si O O O O O O La La La La O O O O O O Si Si O O La La O O O O La La O O Si Si O O O O O O La La La La O O O O O O Si Si O O La La O O O O La La O O Si Si O O O O O O La La La La O O O O O O Si Si O O La La O O Sb Sb V V V V V V Sb Sb V V V V V V Sb Sb V V V V V V Sb Sb V V V V V V Sb Sb V V V V V V Sb Sb V V V V V V Sb Sb V V V V V V Sb Sb V V V V V V Sb Sb V V V V V V Sb Sb V V V V V V Sb Sb V V V V V V Sb Sb V V V V V V", "substrate_atoms": 192, "positions_from_the_learned_potential_A": [[3.19, 2.06, 6.65], [6.69, 1.68, 6.66], [3.08, 4.42, 6.63], [6.58, 6.83, 6.63], [5.38, 4.18, 6.61], [1.88, 7.06, 6.61], [3.0, 0.57, 7.24], [6.5, 3.17, 7.24], [0.81, 4.18, 7.27], [4.32, 7.07, 7.27], [2.75, 0.82, 8.88], [6.26, 2.93, 8.89], [3.13, 4.63, 8.88], [6.64, 6.61, 8.88], [0.79, 4.69, 9.76], [4.3, 6.56, 9.76], [4.02, 2.74, 10.01], [0.52, 1.01, 10.0], [1.76, 2.82, 10.89], [5.26, 0.93, 10.89], [2.02, 6.49, 10.96], [5.53, 4.76, 10.96], [4.12, 3.22, 12.47], [0.61, 0.53, 12.47], [1.83, 6.92, 12.52], [5.33, 4.34, 12.52], [6.6, 3.47, 13.1], [3.09, 0.28, 13.1], [1.92, 2.6, 13.32], [5.43, 1.15, 13.32], [1.59, 5.65, 13.48], [5.09, 5.61, 13.48], [0.29, 1.86, 15.11], [3.79, 1.89, 15.11], [6.96, 4.91, 15.27], [3.46, 6.35, 15.27], [2.29, 4.03, 15.48], [5.79, 7.22, 15.48], [0.05, 0.58, 16.06], [3.55, 3.17, 16.06], [4.77, 4.28, 16.11], [1.26, 6.97, 16.11], [6.86, 0.99, 17.64], [3.36, 2.76, 17.64], [0.12, 4.7, 17.7], [3.62, 6.55, 17.7], [4.86, 4.69, 18.59], [1.36, 6.57, 18.59], [1.06, 2.82, 18.79], [4.57, 0.94, 18.79], [5.81, 2.8, 19.68], [2.3, 0.95, 19.68], [6.07, 6.51, 19.74], [2.57, 4.74, 19.74], [1.16, 3.22, 21.26], [4.66, 0.53, 21.26], [5.88, 6.92, 21.32], [2.37, 4.34, 21.32], [3.64, 3.47, 21.89], [0.13, 0.28, 21.89], [5.97, 2.6, 22.11], [2.47, 1.15, 22.11], [5.64, 5.65, 22.27], [2.13, 5.61, 22.27], [4.34, 1.86, 23.9], [0.83, 1.89, 23.9], [4.0, 4.91, 24.06], [0.5, 6.35, 24.06], [6.34, 4.03, 24.28], [2.83, 7.22, 24.28], [4.1, 0.58, 24.86], [0.59, 3.17, 24.86], [1.8, 4.28, 24.91], [5.31, 6.97, 24.91], [3.87, 0.98, 26.42], [0.43, 2.76, 26.44], [4.09, 4.78, 26.54], [0.7, 6.62, 26.64], [1.88, 4.75, 27.44], [5.39, 6.57, 27.43], [5.13, 2.82, 27.46], [1.6, 0.95, 27.61], [2.94, 2.81, 28.41], [6.28, 0.95, 28.45], [3.1, 6.64, 28.91], [6.43, 4.59, 28.47], [5.53, 3.23, 30.56], [1.66, 0.57, 30.05], [2.93, 6.98, 30.52], [6.48, 4.52, 30.12], [1.01, 4.18, 30.48], [3.97, 0.51, 31.08], [3.02, 2.86, 30.77], [6.37, 0.45, 30.83], [2.97, 5.59, 31.4], [6.01, 6.01, 30.59], [3.19, 9.56, 6.65], [6.69, 9.19, 6.66], [3.08, 11.92, 6.63], [6.58, 14.33, 6.63], [5.38, 11.69, 6.61], [1.88, 14.56, 6.61], [3.0, 8.07, 7.24], [6.5, 10.67, 7.24], [0.81, 11.68, 7.27], [4.32, 14.57, 7.27], [2.75, 8.32, 8.88], [6.26, 10.43, 8.89], [3.13, 12.14, 8.88], [6.64, 14.11, 8.88], [0.79, 12.2, 9.76], [4.3, 14.06, 9.76], [4.02, 10.24, 10.01], [0.52, 8.51, 10.0], [1.76, 10.32, 10.89], [5.26, 8.43, 10.89], [2.02, 13.99, 10.96], [5.53, 12.26, 10.96], [4.12, 10.72, 12.47], [0.61, 8.03, 12.47], [1.83, 14.42, 12.52], [5.33, 11.84, 12.52], [6.6, 10.97, 13.1], [3.09, 7.78, 13.1], [1.92, 10.1, 13.32], [5.43, 8.66, 13.32], [1.59, 13.15, 13.48], [5.09, 13.11, 13.48], [0.29, 9.36, 15.11], [3.79, 9.4, 15.11], [6.96, 12.41, 15.27], [3.46, 13.85, 15.27], [2.29, 11.53, 15.48], [5.79, 14.72, 15.48], [0.05, 8.09, 16.06], [3.55, 10.67, 16.06], [4.77, 11.78, 16.11], [1.26, 14.47, 16.11], [6.86, 8.5, 17.64], [3.36, 10.26, 17.64], [0.12, 12.2, 17.7], [3.62, 14.05, 17.7], [4.86, 12.19, 18.59], [1.36, 14.07, 18.59], [1.06, 10.32, 18.79], [4.57, 8.44, 18.79], [5.81, 10.3, 19.68], [2.3, 8.45, 19.68], [6.07, 14.01, 19.74], [2.57, 12.25, 19.74], [1.16, 10.72, 21.26], [4.66, 8.03, 21.26], [5.88, 14.42, 21.32], [2.37, 11.84, 21.32], [3.64, 10.97, 21.89], [0.13, 7.78, 21.89], [5.97, 10.1, 22.11], [2.47, 8.66, 22.11], [5.64, 13.15, 22.27], [2.13, 13.11, 22.27], [4.34, 9.36, 23.9], [0.83, 9.4, 23.9], [4.0, 12.41, 24.06], [0.5, 13.85, 24.06], [6.34, 11.53, 24.28], [2.83, 14.72, 24.28], [4.1, 8.09, 24.86], [0.59, 10.67, 24.86], [1.8, 11.78, 24.91], [5.31, 14.47, 24.91], [3.82, 8.44, 26.44], [0.49, 10.26, 26.44], [4.06, 12.29, 26.44], [0.71, 14.05, 26.53], [1.91, 12.19, 27.37], [5.37, 14.1, 27.31], [5.12, 10.32, 27.22], [1.62, 8.52, 27.83], [3.16, 10.33, 28.42], [6.24, 8.54, 28.39], [3.27, 14.02, 28.8], [6.37, 12.24, 28.36], [5.41, 11.02, 30.56], [1.56, 7.93, 30.59], [2.91, 14.53, 30.31], [6.69, 11.76, 29.87], [0.85, 10.68, 29.71], [4.0, 8.09, 31.1], [3.0, 10.7, 30.82], [6.24, 8.68, 30.74], [2.73, 13.21, 31.27], [6.97, 13.01, 30.87], [5.47, 9.35, 45.23], [1.95, 11.85, 45.23], [4.61, 11.85, 44.36], [2.81, 9.35, 44.36], [0.2, 10.6, 43.47], [0.2, 13.1, 43.47], [2.89, 11.85, 42.69], [4.53, 9.35, 42.68], [1.96, 9.35, 41.8], [5.46, 11.85, 41.8], [1.07, 11.85, 40.99], [6.36, 9.35, 41.0], [3.71, 10.6, 40.11], [3.71, 13.1, 40.11], [6.35, 11.85, 39.23], [1.08, 9.35, 39.23], [5.47, 9.35, 38.4], [1.96, 11.85, 38.39], [4.58, 11.86, 37.59], [2.85, 9.35, 37.61], [0.2, 10.6, 36.74], [0.25, 13.13, 36.69], [2.86, 11.85, 35.79], [4.61, 9.37, 35.79], [1.91, 9.32, 35.09], [5.54, 11.88, 35.07], [1.03, 11.74, 33.97], [6.37, 9.35, 34.05], [3.73, 10.58, 33.63], [3.8, 13.03, 33.19], [5.88, 11.98, 32.44], [1.52, 8.53, 32.58], [5.47, 14.35, 45.23], [1.95, 1.85, 45.23], [4.61, 1.85, 44.36], [2.81, 14.36, 44.36], [0.2, 0.6, 43.47], [0.2, 3.1, 43.47], [2.89, 1.85, 42.69], [4.53, 14.35, 42.68], [1.96, 14.35, 41.8], [5.46, 1.85, 41.8], [1.07, 1.85, 40.99], [6.36, 14.35, 41.0], [3.71, 0.6, 40.11], [3.71, 3.1, 40.11], [6.35, 1.85, 39.23], [1.08, 14.35, 39.23], [5.47, 14.35, 38.4], [1.96, 1.85, 38.39], [4.58, 1.85, 37.58], [2.83, 14.35, 37.52], [0.25, 0.58, 36.69], [0.21, 3.1, 36.74], [2.83, 1.86, 35.76], [4.59, 14.36, 35.78], [1.98, 14.38, 34.87], [5.56, 1.81, 35.05], [1.06, 1.94, 33.93], [6.34, 14.32, 34.05], [3.87, 0.69, 33.22], [3.7, 3.08, 33.65], [5.87, 2.77, 32.54], [1.12, 13.43, 32.49], [5.47, 4.35, 45.23], [1.95, 6.85, 45.23], [4.61, 6.85, 44.36], [2.81, 4.35, 44.36], [0.2, 5.6, 43.47], [0.2, 8.1, 43.47], [2.89, 6.85, 42.69], [4.53, 4.35, 42.68], [1.96, 4.35, 41.8], [5.46, 6.85, 41.8], [1.07, 6.85, 40.99], [6.36, 4.35, 41.0], [3.71, 5.6, 40.11], [3.71, 8.1, 40.11], [6.35, 6.85, 39.23], [1.08, 4.35, 39.23], [5.47, 4.35, 38.4], [1.96, 6.85, 38.39], [4.58, 6.85, 37.58], [2.84, 4.35, 37.6], [0.18, 5.62, 36.74], [0.17, 8.09, 36.73], [2.85, 6.84, 35.86], [4.52, 4.32, 35.87], [1.88, 4.39, 35.06], [5.43, 6.86, 35.0], [1.02, 6.87, 34.13], [6.33, 4.34, 34.14], [3.58, 5.62, 33.31], [3.72, 8.17, 33.21], [6.32, 6.13, 32.53], [1.26, 4.78, 32.43]], "relaxed_positions_A": [[3.19, 2.06, 6.65], [6.69, 1.68, 6.66], [3.08, 4.42, 6.63], [6.58, 6.83, 6.63], [5.38, 4.18, 6.61], [1.88, 7.06, 6.61], [3.0, 0.57, 7.24], [6.5, 3.17, 7.24], [0.81, 4.18, 7.27], [4.32, 7.07, 7.27], [2.75, 0.82, 8.88], [6.26, 2.93, 8.89], [3.13, 4.63, 8.88], [6.64, 6.61, 8.88], [0.79, 4.69, 9.76], [4.3, 6.56, 9.76], [4.02, 2.74, 10.01], [0.52, 1.01, 10.0], [1.76, 2.82, 10.89], [5.26, 0.93, 10.89], [2.02, 6.49, 10.96], [5.53, 4.76, 10.96], [4.12, 3.22, 12.47], [0.61, 0.53, 12.47], [1.83, 6.92, 12.52], [5.33, 4.34, 12.52], [6.6, 3.47, 13.1], [3.09, 0.28, 13.1], [1.92, 2.6, 13.32], [5.43, 1.15, 13.32], [1.59, 5.65, 13.48], [5.09, 5.61, 13.48], [0.29, 1.86, 15.11], [3.79, 1.89, 15.11], [6.96, 4.91, 15.27], [3.46, 6.35, 15.27], [2.29, 4.03, 15.48], [5.79, 7.22, 15.48], [0.05, 0.58, 16.06], [3.55, 3.17, 16.06], [4.77, 4.28, 16.11], [1.26, 6.97, 16.11], [6.86, 0.99, 17.64], [3.36, 2.76, 17.64], [0.12, 4.7, 17.7], [3.62, 6.55, 17.7], [4.86, 4.69, 18.59], [1.36, 6.57, 18.59], [1.06, 2.82, 18.79], [4.57, 0.94, 18.79], [5.81, 2.8, 19.68], [2.3, 0.95, 19.68], [6.07, 6.51, 19.74], [2.57, 4.74, 19.74], [1.16, 3.22, 21.26], [4.66, 0.53, 21.26], [5.88, 6.92, 21.32], [2.37, 4.34, 21.32], [3.64, 3.47, 21.89], [0.13, 0.28, 21.89], [5.97, 2.6, 22.11], [2.47, 1.15, 22.11], [5.64, 5.65, 22.27], [2.13, 5.61, 22.27], [4.34, 1.86, 23.9], [0.83, 1.89, 23.9], [4.0, 4.91, 24.06], [0.5, 6.35, 24.06], [6.34, 4.03, 24.28], [2.83, 7.22, 24.28], [4.1, 0.58, 24.86], [0.59, 3.17, 24.86], [1.8, 4.28, 24.91], [5.31, 6.97, 24.91], [3.87, 0.98, 26.42], [0.41, 2.75, 26.43], [4.11, 4.77, 26.53], [0.7, 6.63, 26.63], [1.88, 4.74, 27.47], [5.38, 6.57, 27.45], [5.13, 2.82, 27.54], [1.59, 0.94, 27.6], [2.92, 2.82, 28.39], [6.29, 0.93, 28.44], [3.09, 6.63, 28.89], [6.44, 4.63, 28.47], [5.55, 3.22, 30.51], [1.65, 0.54, 30.01], [2.94, 6.96, 30.5], [6.5, 4.52, 30.12], [1.05, 4.23, 30.43], [3.99, 0.44, 31.01], [3.01, 2.81, 30.8], [6.39, 0.55, 30.92], [2.97, 5.59, 31.39], [6.01, 6.0, 30.63], [3.19, 9.56, 6.65], [6.69, 9.19, 6.66], [3.08, 11.92, 6.63], [6.58, 14.33, 6.63], [5.38, 11.69, 6.61], [1.88, 14.56, 6.61], [3.0, 8.07, 7.24], [6.5, 10.67, 7.24], [0.81, 11.68, 7.27], [4.32, 14.57, 7.27], [2.75, 8.32, 8.88], [6.26, 10.43, 8.89], [3.13, 12.14, 8.88], [6.64, 14.11, 8.88], [0.79, 12.2, 9.76], [4.3, 14.06, 9.76], [4.02, 10.24, 10.01], [0.52, 8.51, 10.0], [1.76, 10.32, 10.89], [5.26, 8.43, 10.89], [2.02, 13.99, 10.96], [5.53, 12.26, 10.96], [4.12, 10.72, 12.47], [0.61, 8.03, 12.47], [1.83, 14.42, 12.52], [5.33, 11.84, 12.52], [6.6, 10.97, 13.1], [3.09, 7.78, 13.1], [1.92, 10.1, 13.32], [5.43, 8.66, 13.32], [1.59, 13.15, 13.48], [5.09, 13.11, 13.48], [0.29, 9.36, 15.11], [3.79, 9.4, 15.11], [6.96, 12.41, 15.27], [3.46, 13.85, 15.27], [2.29, 11.53, 15.48], [5.79, 14.72, 15.48], [0.05, 8.09, 16.06], [3.55, 10.67, 16.06], [4.77, 11.78, 16.11], [1.26, 14.47, 16.11], [6.86, 8.5, 17.64], [3.36, 10.26, 17.64], [0.12, 12.2, 17.7], [3.62, 14.05, 17.7], [4.86, 12.19, 18.59], [1.36, 14.07, 18.59], [1.06, 10.32, 18.79], [4.57, 8.44, 18.79], [5.81, 10.3, 19.68], [2.3, 8.45, 19.68], [6.07, 14.01, 19.74], [2.57, 12.25, 19.74], [1.16, 10.72, 21.26], [4.66, 8.03, 21.26], [5.88, 14.42, 21.32], [2.37, 11.84, 21.32], [3.64, 10.97, 21.89], [0.13, 7.78, 21.89], [5.97, 10.1, 22.11], [2.47, 8.66, 22.11], [5.64, 13.15, 22.27], [2.13, 13.11, 22.27], [4.34, 9.36, 23.9], [0.83, 9.4, 23.9], [4.0, 12.41, 24.06], [0.5, 13.85, 24.06], [6.34, 11.53, 24.28], [2.83, 14.72, 24.28], [4.1, 8.09, 24.86], [0.59, 10.67, 24.86], [1.8, 11.78, 24.91], [5.31, 14.47, 24.91], [3.84, 8.44, 26.43], [0.49, 10.24, 26.43], [4.08, 12.26, 26.42], [0.71, 14.05, 26.5], [1.92, 12.17, 27.39], [5.36, 14.1, 27.33], [5.14, 10.32, 27.28], [1.62, 8.51, 27.87], [3.15, 10.31, 28.39], [6.26, 8.52, 28.43], [3.22, 13.98, 28.74], [6.37, 12.26, 28.35], [5.44, 11.04, 30.54], [1.59, 7.94, 30.58], [2.89, 14.5, 30.27], [6.7, 11.8, 29.86], [0.9, 10.75, 29.68], [4.03, 8.04, 31.09], [3.02, 10.73, 30.84], [6.25, 8.68, 30.82], [2.66, 13.2, 31.24], [6.93, 13.06, 30.85], [5.43, 9.36, 45.3], [1.9, 11.86, 45.3], [4.57, 11.86, 44.42], [2.76, 9.36, 44.42], [0.16, 10.61, 43.53], [0.16, 13.11, 43.53], [2.85, 11.86, 42.75], [4.48, 9.36, 42.75], [1.92, 9.36, 41.86], [5.42, 11.86, 41.86], [1.02, 11.86, 41.06], [6.31, 9.36, 41.06], [3.67, 10.61, 40.17], [3.67, 13.11, 40.17], [6.3, 11.86, 39.3], [1.04, 9.36, 39.3], [5.42, 9.36, 38.46], [1.92, 11.86, 38.46], [4.52, 11.86, 37.62], [2.81, 9.36, 37.66], [0.16, 10.6, 36.8], [0.2, 13.13, 36.73], [2.82, 11.88, 35.87], [4.58, 9.36, 35.85], [1.88, 9.32, 35.14], [5.49, 11.86, 35.11], [1.01, 11.75, 34.01], [6.32, 9.33, 34.1], [3.67, 10.59, 33.64], [3.74, 12.98, 33.26], [5.86, 12.01, 32.46], [1.57, 8.58, 32.57], [5.43, 14.36, 45.3], [1.9, 1.86, 45.3], [4.57, 1.86, 44.42], [2.76, 14.36, 44.42], [0.16, 0.61, 43.53], [0.16, 3.11, 43.53], [2.85, 1.86, 42.75], [4.48, 14.36, 42.75], [1.92, 14.36, 41.86], [5.42, 1.86, 41.86], [1.02, 1.86, 41.06], [6.31, 14.36, 41.06], [3.67, 0.61, 40.17], [3.67, 3.11, 40.17], [6.3, 1.86, 39.3], [1.04, 14.36, 39.3], [5.42, 14.36, 38.46], [1.92, 1.86, 38.46], [4.53, 1.86, 37.62], [2.79, 14.36, 37.55], [0.21, 0.58, 36.74], [0.17, 3.1, 36.8], [2.77, 1.86, 35.84], [4.55, 14.35, 35.84], [1.94, 14.39, 34.91], [5.52, 1.82, 35.09], [1.08, 1.94, 33.93], [6.27, 14.31, 34.08], [3.83, 0.71, 33.24], [3.64, 3.06, 33.66], [5.83, 2.79, 32.57], [1.08, 13.43, 32.52], [5.43, 4.36, 45.3], [1.9, 6.86, 45.3], [4.57, 6.86, 44.42], [2.76, 4.36, 44.42], [0.16, 5.61, 43.53], [0.16, 8.11, 43.53], [2.85, 6.86, 42.75], [4.48, 4.36, 42.75], [1.92, 4.36, 41.86], [5.42, 6.86, 41.86], [1.02, 6.86, 41.06], [6.31, 4.36, 41.06], [3.67, 5.61, 40.17], [3.67, 8.11, 40.17], [6.3, 6.86, 39.3], [1.04, 4.36, 39.3], [5.42, 4.36, 38.46], [1.92, 6.86, 38.46], [4.53, 6.86, 37.62], [2.8, 4.35, 37.63], [0.15, 5.62, 36.8], [0.14, 8.09, 36.77], [2.8, 6.82, 35.92], [4.48, 4.34, 35.92], [1.83, 4.38, 35.1], [5.39, 6.85, 35.07], [0.97, 6.86, 34.13], [6.3, 4.38, 34.14], [3.56, 5.58, 33.35], [3.73, 8.18, 33.28], [6.06, 6.16, 32.58], [1.34, 4.76, 32.43]], "largest_force_eV_per_A": 0.073}, "run_times": ["structure search with the learned potential PET-MAD and D3 (288 atoms): 1,153 s on 16 vCPUs (AMD EPYC).", "r²SCAN+rVV10 potentials and edges of a bulk crystal in our DFT code (32 atoms): 19 s on 16 vCPUs (Intel Xeon).", "HSE06 band edges of a bulk crystal in our DFT code (32 atoms): 12 s on 60 vCPUs (AMD EPYC).", "r²SCAN+rVV10 relaxation of a slab in our DFT code (288 atoms): 9,419 s on 16 vCPUs (Intel Xeon).", "r²SCAN+rVV10 relaxation of a slab in our DFT code, 5 runs (96 to 288 atoms): 305 to 2,785 s each on 16 vCPUs (AMD EPYC, Intel Xeon).", "r²SCAN+rVV10 single point of a slab in our DFT code, 2 runs (288 atoms): 515 to 671 s each on 60 vCPUs (Intel Xeon).", "r²SCAN+rVV10 single point of a slab in our DFT code, 3 runs (96 to 192 atoms): 142 to 265 s each on 16 vCPUs (AMD EPYC, Intel Xeon)."]}